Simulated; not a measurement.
{"interface": "coincidence interface of tetragonal MoSi2(110) with two sheets of graphene", "series": ["Clean interfaces of tetragonal MoSi2(110) with liners and caps", "Clean interfaces of conductors with two sheets of graphene"], "method": "Plane-wave PAW r²SCAN+rVV10 in our DFT code, at 0 K, with a smooth cutoff centred on 450 eV. The cell is a superlattice of 124 atoms and 71 Å², with no vacuum. The wire, MoSi2, has its own lattice, and its partner is strained to fit. The atoms and the period were relaxed with 3×3 k-points in the plane and 0.25 eV of Gaussian smearing. The works are from single points with 5×5 k-points and 0.2 eV, extrapolated to no smearing, each with a search for lower electronic states, magnetic ones included. The superlattice's k-points are staggered along z on purpose, for which our DFT code can warn of an asymmetric mesh. A parted cell has 13 Å of vacuum and a dipole correction, and was shaken and relaxed, with the atoms at the superlattice's second interface held. No reconstruction of a bare face was searched for. r²SCAN, rev-vdW-DF2 and RPBE+D4 are single points on those structures, scaled to their own volumes of MoSi2.", "search": "The learned potentials PET-MAD-XS and PET-MAD proposed forms of a slab, in three independent searches. They made 62 relaxations and 160 short anneals, over translations of one crystal and over the number of MoSi2 formula units at the interface. DFT's low forms then had 4 anneals of 20 ps on another learned potential. The orientation and the partner's termination were chosen, and not searched. The interface was kept sharp, so mixing and reaction weren't tried. The wire's termination was chosen too, and it kept its formula, though a real interface may be richer in one of its elements. r²SCAN+rVV10 relaxed 5 of the forms. The lowest (on the finer mesh, where several were close), or a more symmetric one within 0.03 eV of it, was closed into the superlattice, whose second interface is as cut. That was relaxed again when shaken. Nothing there was over 0.05 eV lower.", "known_errors": "On the same structures of nine interfaces with small repeats and no magnetic metal, two of them with compound wires, VASP's r²SCAN (with rVV10 for one), on other k-points, gave works of separation within 0.05 J/m², and within 1.4%, of our DFT code's. In 12 interfaces with elemental wires that were drawn at random, and in five on SiO2, further anneals of twice the length, from another seed, found no form over 0.05 eV lower. No conductor's thickness was tested. A real liner is often amorphous, off its formula, oxidised or mixed with the wire, and a small cell has no widely spaced misfit dislocations.", "lab_check": "This sort missed its lab check, of works of adhesion. Differences between pairs were off by 1.35 J/m², or 143% of their measured size. Ours was the weakest of the one to three interfaces that we calculated for a pair. Those are at 0 K, and their bare faces can be far more reactive than real ones, while most measurements were made hot.", "doubts": ["Some of these results are doubtful; see the notes after them."], "works": {"about": "The work of adhesion parts the two materials, and leaves a perfect face of MoSi2. It's also the work of separation. The last work parts the wire itself, and leaves its 12 nearest atoms in the cell on the partner, in the nearest minimum.", "work_of_adhesion_J_m2": {"r²SCAN+rVV10": 0.48, "r²SCAN": 0.1, "rev-vdW-DF2": 0.42, "RPBE+D4": 0.59}, "work_of_parting_within_the_wire_J_m2": {"r²SCAN+rVV10": 4.67, "r²SCAN": 4.21, "rev-vdW-DF2": 4.37, "RPBE+D4": 5.58}, "weaker_cut_by_the_works_of_separation_and_of_parting": {"between the materials": ["r²SCAN+rVV10", "r²SCAN", "rev-vdW-DF2", "RPBE+D4"]}}, "r²SCAN+rVV10": {"surface_cells_of_wire_and_partner": [4, 13], "angle_between_their_shortest_lattice_vectors_deg": 13.9, "wire_strain_percent": 0, "partner_principal_strains_percent": [2.1, 1.8], "wire_thickness_A": 14.6, "partner_thickness_A": 6.7, "wire_atoms_in_a_full_layer": 12, "wire_atoms_added_at_the_interface": 0, "wires_outer_layers": [{"atoms": 12, "spacing_from_the_partners_first_layer_A": 3.38}], "pairs_across_the_interface": {"Mo-C": {"shortest_A": 3.4}, "Si-C": {"shortest_A": 3.37}}, "layers": {"the wire's first layer": {"Mo": {"atoms": 4, "bader_charge_e": 0.17, "range_of_heights_A": 0.01}, "Si": {"atoms": 8, "bader_charge_e": -0.06, "range_of_heights_A": 0.02}}, "the partner's first layer": {"C": {"atoms": 26, "bader_charge_e": -0.01, "range_of_heights_A": 0.04}}, "the wire's middle": {"Mo": {"atoms": 8, "bader_charge_e": 0.16}, "Si": {"atoms": 16, "bader_charge_e": -0.07}}}, "work_functions_of_the_bare_faces_eV": {"wire": 4.19}, "sum_of_the_sizes_of_the_atoms_moments_muB": {"joined": 0.0, "parted between the materials": 0.0, "parted within the wire": 1.7}, "with_more_or_fewer_of_the_wires_atoms": {"about": "These are on the relaxations' mesh, with atoms taken from or given to bulk MoSi2. The search's slabs have only about 8 Å of the wire, with a free face, and could slide and rebuild.", "lowest_slab_found_by_atoms_added_eV": {"-3": 2.47, "0": 0.0, "+3": 2.35}}}, "structure": {"about": "The superlattice's repeat, relaxed in r²SCAN+rVV10, in Å. The interface is at z = 10.66, with the wire below it, and x is the wire's [-111].", "cell": [[9.019, 0.0, 0.0], [4.488, 7.823, 0.0], [0.143, -0.216, 21.327]], "atoms": ["Mo 9.400 7.040 2.229", "Mo 7.156 3.127 2.230", "Mo 2.646 3.128 2.230", "Mo 4.890 7.039 2.230", "Si 11.651 5.731 2.231", "Si 7.170 0.524 2.231", "Si 4.897 1.820 2.231", "Si 2.660 0.524 2.231", "Si 9.407 1.819 2.231", "Si 9.415 4.436 2.232", "Si 7.141 5.731 2.232", "Si 4.904 4.436 2.232", "Si 1.528 2.480 4.489", "Si 8.275 3.776 4.489", "Si 6.038 2.480 4.489", "Si 3.765 3.775 4.489", "Si 3.772 6.392 4.489", "Si 10.519 7.687 4.489", "Si 6.008 7.687 4.489", "Mo 8.288 1.172 4.490", "Mo 3.779 1.171 4.490", "Mo 10.533 5.083 4.490", "Si 8.282 6.391 4.490", "Mo 6.023 5.084 4.491", "Mo 2.647 3.127 6.732", "Mo 9.401 7.037 6.733", "Mo 7.156 3.128 6.733", "Mo 4.889 7.042 6.735", "Si 4.889 1.813 6.768", "Si 4.912 4.442 6.770", "Si 2.670 0.527 6.771", "Si 7.180 0.530 6.771", "Si 9.399 1.816 6.772", "Si 7.132 5.726 6.772", "Si 11.644 5.726 6.773", "Si 9.423 4.441 6.773", "Mo 3.784 1.161 8.933", "Mo 6.012 5.086 8.939", "Mo 8.290 1.184 8.940", "Mo 10.537 5.081 8.941", "Si 6.057 2.492 8.979", "Si 3.743 3.760 8.986", "Si 10.503 7.672 8.987", "Si 5.985 7.674 8.990", "Si 8.305 6.394 8.991", "Si 1.553 2.495 8.993", "Si 8.248 3.770 9.000", "Si 12.809 6.411 9.001", "C 10.628 4.778 12.329", "C 5.424 4.978 12.335", "C 8.903 1.367 12.335", "C 6.463 5.983 12.338", "C 9.588 3.774 12.344", "C 10.275 6.184 12.347", "C 9.942 2.372 12.347", "C 7.512 1.769 12.350", "C 2.999 4.376 12.351", "C 6.109 7.387 12.351", "C 4.034 5.381 12.352", "C 0.233 -0.038 12.352", "C 2.658 0.567 12.353", "C 7.851 5.580 12.355", "C 4.047 0.163 12.356", "C 8.200 4.175 12.359", "C 12.702 6.783 12.359", "C 8.886 6.583 12.360", "C 2.310 1.973 12.360", "C 6.474 0.764 12.362", "C 5.776 3.572 12.362", "C 11.313 7.186 12.362", "C 5.086 1.167 12.363", "C 7.163 3.172 12.369", "C 3.350 2.974 12.370", "C 4.737 2.571 12.372", "C 6.811 4.592 15.677", "C 8.198 4.189 15.678", "C 10.623 4.790 15.678", "C 9.237 5.190 15.684", "C 5.771 3.590 15.687", "C 8.547 2.784 15.687", "C 9.935 2.381 15.688", "C 11.661 5.792 15.689", "C 1.267 0.980 15.689", "C 2.656 0.578 15.690", "C 7.508 1.781 15.691", "C 6.119 2.185 15.692", "C 7.858 0.377 15.692", "C 6.461 5.994 15.694", "C 7.495 6.999 15.694", "C 3.694 1.580 15.695", "C 11.312 7.197 15.695", "C 5.082 1.182 15.696", "C 4.384 3.991 15.701", "C 4.030 5.392 15.701", "C 10.973 3.387 15.701", "C 0.229 -0.022 15.705", "C 8.884 6.595 15.711", "C 9.923 7.601 15.713", "C 3.344 2.985 15.715", "C 5.070 6.396 15.718", "Si 11.767 5.507 19.044", "Si 2.821 0.325 19.046", "Si 5.071 4.234 19.056", "Si 7.336 0.313 19.058", "Si 9.534 1.587 19.059", "Si 5.017 1.593 19.059", "Si 7.263 5.503 19.064", "Si 9.578 4.234 19.067", "Mo 5.035 6.819 19.105", "Mo 2.789 2.919 19.106", "Mo 9.533 6.828 19.109", "Mo 7.305 2.905 19.115", "Si 3.923 6.180 21.273", "Si 6.143 7.466 21.274", "Si 10.652 7.466 21.275", "Si 3.899 3.556 21.275", "Si 1.680 2.269 21.276", "Si 8.432 6.182 21.277", "Si 6.190 2.268 21.277", "Si 8.409 3.554 21.279", "Mo 3.920 0.958 21.312", "Mo 10.676 4.868 21.313", "Mo 8.432 0.954 21.314", "Mo 6.166 4.867 21.315"]}, "notes_on_the_results": {"doubts": ["For the cell that is parted in the wire our DFT code warned of dispersion_reference_change (in RPBE+D4) and lost_moment (in r²SCAN+rVV10, r²SCAN, rev-vdW-DF2 and RPBE+D4)."]}, "run_times": ["search for the interface's forms with the learned potentials PET-MAD-XS and PET-MAD, 3 runs (100 atoms): 566 to 986 s each on 16 vCPUs (AMD EPYC, Intel Xeon).", "r²SCAN+rVV10 relaxation of a bulk crystal, in our DFT code, 2 runs (4 to 6 atoms): 8 to 21 s each on 8 vCPUs (AMD EPYC).", "r²SCAN+rVV10 relaxation, in our DFT code, 5 runs (97 to 103 atoms): 66 to 110 s each on 16 vCPUs (AMD EPYC).", "anneals by molecular dynamics, and relaxations with a learned potential, and not DFT (100 atoms): 366 s on one shared H100.", "search for the second interface's translation with the learned potential PET-MAD (124 atoms): 103 s on 8 vCPUs (AMD EPYC).", "r²SCAN+rVV10 relaxation, in our DFT code, 6 runs (124 atoms): 9 to 36 s each on one H200.", "r²SCAN+rVV10 single point, in our DFT code, 4 runs (124 atoms): 27 to 51 s each on one H200.", "r²SCAN relaxation of a bulk crystal, in our DFT code (6 atoms): 17 s on 8 vCPUs (AMD EPYC).", "r²SCAN single point, in our DFT code, 3 runs (124 atoms): 22 to 38 s each on one H200.", "rev-vdW-DF2 relaxation of a bulk crystal, in our DFT code (6 atoms): 17 s on 8 vCPUs (AMD EPYC).", "rev-vdW-DF2 single point, in our DFT code, 3 runs (124 atoms): 16 to 27 s each on one H200.", "RPBE+D4 relaxation of a bulk crystal, in our DFT code (6 atoms): 15 s on 8 vCPUs (AMD EPYC).", "RPBE+D4 single point, in our DFT code, 3 runs (124 atoms): 20 to 26 s each on one H200."]}